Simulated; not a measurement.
{"formula": "Sr2PdCmO6", "space_group": "P2_1/c", "property": "Bader charges", "method": {"name": "r²SCAN, with Bader's analysis of the density", "program": "our DFT code", "known_error": "In our tests on over 100 crystals, our DFT code's and VASP's mean charges of an element differed by 0.01 e in the median, and by about 0.3 e at most, in perchlorates, where our DFT code's match a calculation with all the electrons."}, "notes": ["A Bader charge is not an oxidation state: in a salt it's usually smaller, and in an alloy it also counts how the atoms share the space.", "Our own script averages the atoms' charges, and gives any maximum of the density on a bond between two like atoms of a non-metal or metalloid to those atoms.", "Electrons between the atoms, as in an electride, count as an atom's unless the density has a maximum there.", "The values leave out spin–orbit coupling.", "The remaining notes are on the crystal's structure and ground state.", "Nearly all the compounds of Cm from which the hull is built are copies of like elements' compounds, so a missing competing phase is likelier than usual.", "Without a U, r²SCAN can turn an insulating oxide or halide with moments into a metal.", "r²SCAN can choose the wrong magnetic order in a metal."], "values": {"mean_charges_e": {"Sr": 1.63, "Pd": 1.49, "Cm": 2.22, "O": -1.16}, "mean_basin_volumes_Å3": {"Sr": 16.5, "Pd": 10.9, "Cm": 14.8, "O": 13.3}}, "structure": {"cell": {"a": 5.839, "b": 5.831, "c": 9.952, "beta": 125.1}, "sites": [["Sr", "4e", 0.2384, 0.0334, 0.7472], ["Pd", "2a", 0, 0, 0], ["Cm", "2d", 0.5, 0, 0.5], ["O", "4e", 0.1656, 0.227, 0.4609], ["O", "4e", 0.2308, 0.7076, 0.4598], ["O", "4e", 0.3159, 0.017, 0.2396]], "relaxed_in": "r²SCAN", "starting_structure": "a guess, made by putting other elements into another crystal's structure, with its cell estimated from like compounds, by learned potentials and a fit to DFT's volumes"}, "ground_state": {"method": "r²SCAN", "program": "our DFT code", "energy_above_hull_meV_per_atom": 20, "magnetic_order": "ferromagnetic"}, "run_times": {"this_property": ["Our DFT code, r²SCAN single point with Bader charges (20 atoms, 360 k-points, spin-polarised): 2.4 min on 16 vCPUs (Intel Xeon)."]}}